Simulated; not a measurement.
{"formula": "Ra4CaSe5", "space_group": "R-3m", "property": "orbital make-up of the electronic states", "method": {"name": "r²SCAN+rVV10, with Löwdin's projections of the states", "program": "our DFT code", "known_error": "In our tests on 61 crystals, our DFT code and VASP agreed within 0.05 eV on a centre and 1 point on a share nine times in ten, but another choice of orbitals often changes a share by 10 to 60% of itself, and typically moves a centre by 0.1 eV, or by 0.3 for an early metal's d and 0.7 for a metal's p."}, "notes": ["Our DFT code projects the states on free atoms' orbitals, made orthogonal by Löwdin's method, and our own script averages over energy, so counts and shares are approximate.", "A shell's centre is the mean energy of the middle 80% of its filled states, over all its element's atoms, and its marks are the means around their 10% and 90% points. Its count includes its share of the bonds, so a formally empty shell has one too.", "Energies are from the valence-band top, and states are counted down to −17 eV. A shell may have gaps between its marks, so its centre is a mean and needn't be a level. Weight in a distant band can pull a mark far out, and the centre too.", "The shares of the highest filled and the lowest empty state are means over any states that are degenerate with them. Those within 0.3 eV can differ, since a flatter band nearby can outweigh that state.", "The rest of the states lies in shells that aren't named, such as most elements' outer s, or in no orbital, as between the atoms. Most metals' empty p shells aren't projected on, so their neighbours' counts and shares take in part of that weight.", "The empty d shells of Ra and Ca are projected on for the shares, and not for the counts.", "The d shells of Ra and Ca are wide enough to take in part of the neighbours' states, so their weight in the filled states can be too high.", "These states are calculated without spin–orbit coupling, which would split Se 4p.", "The remaining notes are on the crystal's structure and ground state.", "Nearly all the compounds of Ra from which the hull is built are copies of like elements' compounds, so a missing competing phase is likelier than usual.", "The gap in r²SCAN+rVV10 is typically 20 to 30% too narrow, by our tests.", "With spin–orbit coupling a gap in r²SCAN+rVV10 is usually too narrow, so it needn't be nearer the real one than the gap without."], "values": {"filled_shells": {"Se 4p": {"electrons_per_atom": 5.5, "centre_eV": -0.9, "lower_mark_eV": -1.8, "upper_mark_eV": -0.3}}, "shares_within_0.3_eV_of_the_valence_band_top_percent": {"Se 4p": 88, "Ra 6d": 6, "Ca 3d": 2, "the rest": 4}, "shares_within_0.3_eV_of_the_conduction_band_bottom_percent": {"Ra 6d": 87, "Ca 3d": 8, "Se 4p": 3, "the rest": 2}, "shares_of_the_highest_filled_state_percent": {"Se 4p": 95, "Ra 6d": 1, "the rest": 5}, "shares_of_the_lowest_empty_state_percent": {"Ra 6d": 89, "Ca 3d": 9, "Se 4p": 1, "the rest": 2}}, "structure": {"cell": {"a": 4.678, "c": 57.703}, "sites": [["Ra", "6c", 0, 0, 0.2017], ["Ra", "6c", 0, 0, 0.395], ["Ca", "3a", 0, 0, 0], ["Se", "3b", 0, 0, 0.5], ["Se", "6c", 0, 0, 0.0967], ["Se", "6c", 0, 0, 0.3066]], "relaxed_in": "r²SCAN+rVV10", "starting_structure": "a guess, made by putting other elements into another crystal's structure, with its cell estimated from like compounds, by learned potentials and a fit to DFT's volumes"}, "ground_state": {"method": "r²SCAN+rVV10", "program": "our DFT code", "energy_above_hull_meV_per_atom": 42, "magnetic_order": "none"}, "run_times": {"this_property": ["Our DFT code, r²SCAN+rVV10 single point with density of states, 2 runs (10 atoms, 6×6×6 k-mesh, 14×14×14 k-mesh for the density of states): 95 s to 1.9 min each on 16 vCPUs (Intel Xeon).", "Of these, the runs added for the analysis of the shells (methods run: r²SCAN+rVV10) used 25 vCPU-minutes.", "Of these, the runs added for the analysis of the band edges (methods run: r²SCAN+rVV10) used 30 vCPU-minutes.", "A calculation may also rest on runs that weren't added for it."]}}